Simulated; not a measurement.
{"series": "Paramagnetic pairs with N on a site of Ge in germanium, at the charge 0", "what_changes": "its partner (a small v is a vacancy)", "about": "These values are gathered from the members' own records, and the series may have further members that aren't given here. A pair of members is compared in the methods that have both. The methods disagree on it if two put it in opposite orders, each by more than any stated margin, and it's otherwise too close to tell if one is within that margin. Signs are counted likewise. A percentage is null where the mean size is within the margin. Agreement between methods doesn't show that they're right.", "quantities": [{"quantity": "the principal hyperfine coupling of ⁷³Ge, for the shell and along the axis where it's largest in HSE06, in MHz", "methods_and_checks": ["These are calculated by DFT in VASP, in HSE06, a dielectric-dependent PBE0, r²SCAN and PBEsol, all at HSE06's static structure, with no spin–orbit coupling. Even in the hybrids, a small isotropic part can be off by tens of per cent or more for that reason, as each record's tests on radicals show. Each cell has one k-point. For the same spin density a coupling goes as 1/S. Against measured couplings, HSE06's median error in size was 7% for nuclei other than transition-metal guests' own, which passed our check, and 39% for those, which missed it: d³ and d⁵ ions were too small, and the d⁷ and d⁸ ions of Co, Ni and Cu too large."], "members": [{"member": "C_Ge, S = 1/2", "HSE06": -19.5, "DD-PBE0": -16.2, "r²SCAN": -19.7, "PBEsol": -13.8}, {"member": "O_i, S = 1/2", "HSE06": -234.0, "DD-PBE0": -191.0, "r²SCAN": -217.0, "PBEsol": -159.0}, {"member": "Si_Ge, S = 1/2", "note": "In PBEsol this coupling differs between the one k-point and a mesh by 13% of the larger.", "HSE06": -201.0, "DD-PBE0": -159.0, "r²SCAN": -186.0, "PBEsol": -117.0}, {"member": "Sn_Ge, S = 1/2", "note": "its one k-point may be rough; its spin is spread widely. In PBEsol this coupling differs between the one k-point and a mesh by 23% of the larger.", "HSE06": -62.4, "DD-PBE0": -54.5, "r²SCAN": -62.2, "PBEsol": -48.0}, {"member": "v_Ge, S = 1/2", "note": "its one k-point may be rough; its spin is spread widely. In PBEsol this coupling differs between the one k-point and a mesh by 54% of the larger.", "HSE06": -205.0, "DD-PBE0": -162.0, "r²SCAN": -183.0, "PBEsol": -139.0}], "agreement": {"margin": 1.0, "all methods": {"on_each_member's_sign": {"agree": 5, "disagree": 0}, "on_each_pair's_order": {"agree": 9, "disagree": 1}}, "DD-PBE0 against HSE06": {"on_each_member's_sign": {"agree": 5, "disagree": 0}, "on_each_pair's_order": {"agree": 10, "disagree": 0}, "mean_difference": 27.8, "mean_absolute_difference_as_percent_of_the_mean_size": 19.3, "mean_absolute_difference_in_changes_between_members_as_percent_of_their_mean_size": 20.0}, "r²SCAN against HSE06": {"on_each_member's_sign": {"agree": 5, "disagree": 0}, "on_each_pair's_order": {"agree": 9, "disagree": 1}, "mean_difference": 10.8, "mean_absolute_difference_as_percent_of_the_mean_size": 7.5, "mean_absolute_difference_in_changes_between_members_as_percent_of_their_mean_size": 10.7}, "PBEsol against HSE06": {"on_each_member's_sign": {"agree": 5, "disagree": 0}, "on_each_pair's_order": {"agree": 10, "disagree": 0}, "mean_difference": 49.0, "mean_absolute_difference_as_percent_of_the_mean_size": 34.0, "mean_absolute_difference_in_changes_between_members_as_percent_of_their_mean_size": 38.0}}}]}